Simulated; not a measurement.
{"series": "Wet etching of Si(OH)₃–OSiH₃ by H₃PO₄", "what_changes": "the number of explicit waters", "about": "These values are gathered from the members' own records, and the series may have further members that aren't given here. A pair of members is compared in the methods that have both. The methods disagree on it if two put it in opposite orders, each by more than any stated margin, and it's otherwise too close to tell if one is within that margin. Signs are counted likewise. A percentage is null where the mean size is within the margin. Agreement between methods doesn't show that they're right.", "quantities": [{"quantity": "the free-energy barrier at 25 °C, in kJ/mol, as the largest rise from the separate reactants, their complex or an intermediate", "methods_and_checks": ["Each cluster is a free molecule, whose name gives the bond that breaks after a dash, or as atoms 1 and 2 of its SMILES, and one step's rate isn't a film's etch rate. The functionals' values are def2-TZVPD single points by PySCF 2.15.1, in SMD water unless another continuum is named, on B3LYP-D4's structures, which a learned potential proposed, and with B3LYP-D4's vibrations. Any CCSD(T) is Psi4 1.11's DLPNO, with MP2's correction to the basis limit and ωB97M-V's solvation. The separate reactants are the cluster alone, and the etchant with its waters, each at 1 mol/L but for water, which is pure. Every method's barrier is along the path whose top is the lowest found by ωB97M-V, though it may start from a minimum beside that path, and every method's highest free energy is on that same path, which needn't be the lowest by the other methods. These calculations missed their check against measurements. ωB97M-V's barriers are 13 kJ/mol (17%) off on average for molecules in water, and order 49 of 53 clearly different pairs rightly, but its differences are about as far off as the measured ones are large. Against films' etch rates it's 27 kJ/mol (30%) off for Si, Ge and their compounds, and 44 (54%) too low for metals' oxides. It orders only 24 of 35 clear pairs of films rightly, and wrongly makes nitride faster than silica in dilute HF, and Ge slower than Si in H₂O₂."], "members": [{"member": "no further water molecules", "note": "Associative.", "ωB97M-V": 78.6, "PBE0-D3(BJ)": 74.7, "r²SCAN-D4": 72.5, "LC-ωPBE-D3(BJ)": 74.5, "CCSD(T)": 85.0, "ωB97M-V in C-PCM": 76.1}, {"member": "1 further water molecule", "note": "Associative.", "ωB97M-V": 76.8, "PBE0-D3(BJ)": 71.1, "r²SCAN-D4": 65.1, "LC-ωPBE-D3(BJ)": 72.9, "ωB97M-V in C-PCM": 75.8}, {"member": "2 further water molecules", "note": "Associative. Its record lists a doubt.", "ωB97M-V": 68.8, "PBE0-D3(BJ)": 65.8, "r²SCAN-D4": 64.0, "LC-ωPBE-D3(BJ)": 66.3, "ωB97M-V in C-PCM": 76.0}, {"member": "3 further water molecules", "note": "Associative.", "ωB97M-V": 69.3, "PBE0-D3(BJ)": 68.3, "r²SCAN-D4": 65.6, "LC-ωPBE-D3(BJ)": 70.4, "CCSD(T)": 77.3, "ωB97M-V in C-PCM": 70.9}, {"member": "4 further water molecules", "note": "Associative.", "ωB97M-V": 72.1, "PBE0-D3(BJ)": 62.1, "r²SCAN-D4": 56.9, "LC-ωPBE-D3(BJ)": 64.7, "ωB97M-V in C-PCM": 75.9}, {"member": "6 further water molecules", "note": "Associative. Its record lists a doubt.", "ωB97M-V": 65.3, "PBE0-D3(BJ)": 72.2, "r²SCAN-D4": 67.4, "LC-ωPBE-D3(BJ)": 70.9, "ωB97M-V in C-PCM": 72.8}], "agreement": {"margin": 4.0, "all methods": {"on_each_member's_sign": {"agree": 6, "disagree": 0}, "on_each_pair's_order": {"agree": 1, "disagree": 3, "too_close_to_tell": 11}}, "PBE0-D3(BJ) against ωB97M-V": {"on_each_member's_sign": {"agree": 6, "disagree": 0}, "on_each_pair's_order": {"agree": 5, "disagree": 1, "too_close_to_tell": 9}, "mean_difference": -2.78, "mean_absolute_difference_as_percent_of_the_mean_size": 7.1, "mean_absolute_difference_in_changes_between_members_as_percent_of_their_mean_size": 106.6}, "r²SCAN-D4 against ωB97M-V": {"on_each_member's_sign": {"agree": 6, "disagree": 0}, "on_each_pair's_order": {"agree": 5, "disagree": 1, "too_close_to_tell": 9}, "mean_difference": -6.57, "mean_absolute_difference_as_percent_of_the_mean_size": 10.1, "mean_absolute_difference_in_changes_between_members_as_percent_of_their_mean_size": 119.8}, "LC-ωPBE-D3(BJ) against ωB97M-V": {"on_each_member's_sign": {"agree": 6, "disagree": 0}, "on_each_pair's_order": {"agree": 5, "disagree": 1, "too_close_to_tell": 9}, "mean_difference": -1.87, "mean_absolute_difference_as_percent_of_the_mean_size": 5.7, "mean_absolute_difference_in_changes_between_members_as_percent_of_their_mean_size": 87.9}, "ωB97M-V in C-PCM against ωB97M-V": {"on_each_member's_sign": {"agree": 6, "disagree": 0}, "on_each_pair's_order": {"agree": 2, "disagree": 0, "too_close_to_tell": 13}, "mean_difference": 2.77, "mean_absolute_difference_as_percent_of_the_mean_size": 5.5, "mean_absolute_difference_in_changes_between_members_as_percent_of_their_mean_size": 82.3}, "CCSD(T) against ωB97M-V": {"on_each_member's_sign": {"agree": 2, "disagree": 0}, "on_each_pair's_order": {"agree": 1, "disagree": 0}, "mean_difference": 7.2, "mean_absolute_difference_as_percent_of_the_mean_size": 9.7, "mean_absolute_difference_in_changes_between_members_as_percent_of_their_mean_size": 17.2}}}, {"quantity": "the path's highest free energy above the separate reactants at 25 °C, in kJ/mol", "methods_and_checks": ["Each cluster is a free molecule, whose name gives the bond that breaks after a dash, or as atoms 1 and 2 of its SMILES, and one step's rate isn't a film's etch rate. The functionals' values are def2-TZVPD single points by PySCF 2.15.1, in SMD water unless another continuum is named, on B3LYP-D4's structures, which a learned potential proposed, and with B3LYP-D4's vibrations. Any CCSD(T) is Psi4 1.11's DLPNO, with MP2's correction to the basis limit and ωB97M-V's solvation. The separate reactants are the cluster alone, and the etchant with its waters, each at 1 mol/L but for water, which is pure. Every method's barrier is along the path whose top is the lowest found by ωB97M-V, though it may start from a minimum beside that path, and every method's highest free energy is on that same path, which needn't be the lowest by the other methods. These calculations missed their check against measurements. ωB97M-V's barriers are 13 kJ/mol (17%) off on average for molecules in water, and order 49 of 53 clearly different pairs rightly, but its differences are about as far off as the measured ones are large. Against films' etch rates it's 27 kJ/mol (30%) off for Si, Ge and their compounds, and 44 (54%) too low for metals' oxides. It orders only 24 of 35 clear pairs of films rightly, and wrongly makes nitride faster than silica in dilute HF, and Ge slower than Si in H₂O₂."], "members": [{"member": "no further water molecules", "ωB97M-V": 78.6, "PBE0-D3(BJ)": 74.7, "r²SCAN-D4": 72.5, "LC-ωPBE-D3(BJ)": 74.5, "CCSD(T)": 85.0, "ωB97M-V in C-PCM": 76.1}, {"member": "1 further water molecule", "ωB97M-V": 76.8, "PBE0-D3(BJ)": 71.1, "r²SCAN-D4": 65.1, "LC-ωPBE-D3(BJ)": 72.9, "ωB97M-V in C-PCM": 75.8}, {"member": "2 further water molecules", "ωB97M-V": 68.8, "PBE0-D3(BJ)": 65.8, "r²SCAN-D4": 64.0, "LC-ωPBE-D3(BJ)": 66.3, "ωB97M-V in C-PCM": 76.0}, {"member": "3 further water molecules", "ωB97M-V": 69.3, "PBE0-D3(BJ)": 68.3, "r²SCAN-D4": 65.6, "LC-ωPBE-D3(BJ)": 70.4, "CCSD(T)": 77.3, "ωB97M-V in C-PCM": 70.9}, {"member": "4 further water molecules", "ωB97M-V": 72.1, "PBE0-D3(BJ)": 62.1, "r²SCAN-D4": 56.9, "LC-ωPBE-D3(BJ)": 64.7, "ωB97M-V in C-PCM": 75.9}, {"member": "6 further water molecules", "ωB97M-V": 65.3, "PBE0-D3(BJ)": 72.2, "r²SCAN-D4": 67.4, "LC-ωPBE-D3(BJ)": 70.9, "ωB97M-V in C-PCM": 72.8}], "agreement": {"margin": 4.0, "all methods": {"on_each_member's_sign": {"agree": 6, "disagree": 0}, "on_each_pair's_order": {"agree": 1, "disagree": 3, "too_close_to_tell": 11}}, "PBE0-D3(BJ) against ωB97M-V": {"on_each_member's_sign": {"agree": 6, "disagree": 0}, "on_each_pair's_order": {"agree": 5, "disagree": 1, "too_close_to_tell": 9}, "mean_difference": -2.78, "mean_absolute_difference_as_percent_of_the_mean_size": 7.1, "mean_absolute_difference_in_changes_between_members_as_percent_of_their_mean_size": 106.6}, "r²SCAN-D4 against ωB97M-V": {"on_each_member's_sign": {"agree": 6, "disagree": 0}, "on_each_pair's_order": {"agree": 5, "disagree": 1, "too_close_to_tell": 9}, "mean_difference": -6.57, "mean_absolute_difference_as_percent_of_the_mean_size": 10.1, "mean_absolute_difference_in_changes_between_members_as_percent_of_their_mean_size": 119.8}, "LC-ωPBE-D3(BJ) against ωB97M-V": {"on_each_member's_sign": {"agree": 6, "disagree": 0}, "on_each_pair's_order": {"agree": 5, "disagree": 1, "too_close_to_tell": 9}, "mean_difference": -1.87, "mean_absolute_difference_as_percent_of_the_mean_size": 5.7, "mean_absolute_difference_in_changes_between_members_as_percent_of_their_mean_size": 87.9}, "ωB97M-V in C-PCM against ωB97M-V": {"on_each_member's_sign": {"agree": 6, "disagree": 0}, "on_each_pair's_order": {"agree": 2, "disagree": 0, "too_close_to_tell": 13}, "mean_difference": 2.77, "mean_absolute_difference_as_percent_of_the_mean_size": 5.5, "mean_absolute_difference_in_changes_between_members_as_percent_of_their_mean_size": 82.3}, "CCSD(T) against ωB97M-V": {"on_each_member's_sign": {"agree": 2, "disagree": 0}, "on_each_pair's_order": {"agree": 1, "disagree": 0}, "mean_difference": 7.2, "mean_absolute_difference_as_percent_of_the_mean_size": 9.7, "mean_absolute_difference_in_changes_between_members_as_percent_of_their_mean_size": 17.2}}}]}